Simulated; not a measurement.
{"formula": "FrScO2", "space_group": "Pna2_1", "property": "Bader charges", "method": {"name": "r²SCAN, with Bader's analysis of the density", "program": "our DFT code", "known_error": "In our tests on over 100 crystals, our DFT code's and VASP's mean charges of an element differed by 0.01 e in the median, and by about 0.3 e at most, in perchlorates, where our DFT code's match a calculation with all the electrons."}, "notes": ["A Bader charge is not an oxidation state: in a salt it's usually smaller, and in an alloy it also counts how the atoms share the space.", "Our own script averages the atoms' charges, and gives any maximum of the density on a bond between two like atoms of a non-metal or metalloid to those atoms.", "The values leave out spin–orbit coupling.", "The remaining notes are on the crystal's structure and ground state.", "Rough estimates, from structures that learned potentials relaxed, put some other structures of this formula higher, and DFT didn't calculate them.", "Nearly all the compounds of Fr from which the hull is built are copies of like elements' compounds, so a missing competing phase is likelier than usual.", "The gap in r²SCAN is typically 20 to 30% too narrow, by our tests."], "values": {"mean_charges_e": {"Fr": 0.83, "Sc": 2.0, "O": -1.41}, "mean_basin_volumes_Å3": {"Fr": 38.1, "Sc": 10.0, "O": 19.7}}, "structure": {"cell": {"a": 6.353, "b": 8.659, "c": 6.358}, "sites": [["Fr", "4a", 0.061, 0.1217, 0], ["Sc", "4a", 0.0403, 0.6265, 0.0071], ["O", "4a", 0.0069, 0.533, 0.2889], ["O", "4a", 0.1668, 0.2028, 0.4794]], "relaxed_in": "r²SCAN", "starting_structure": "a guess, made by putting other elements into another crystal's structure, with its cell estimated from like compounds, by learned potentials and a fit to DFT's volumes"}, "ground_state": {"method": "r²SCAN", "program": "our DFT code", "energy_above_hull_meV_per_atom": 0, "magnetic_order": "none"}, "run_times": {"this_property": ["Our DFT code, r²SCAN single point with Bader charges (16 atoms, 120 k-points): 77 s on 4 vCPUs (Intel Xeon)."]}}